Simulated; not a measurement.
{"material": "R-3m NaLuS₂(10-11) on P6₃mc CdS(11-20)", "family": "junctions of semiconductors and insulators", "design": {"substrate": "CdS", "film": "NaLuS2", "fit": 1}, "method": "One abrupt interface between two stoichiometric slabs in vacuum, at 0 K, with the film strained to the substrate. Indices are on the axes of each space group's standard setting. Each crystal was relaxed beforehand in r²SCAN+rVV10 in VASP. The learned potential PET-MAD ranked its faces and endings, and with D3 chose the arrangement, and but for magnetic metals and some other magnets set the film's thinning and inner displacements and each slab's far face, which DFT holds as they are. r²SCAN+rVV10 in our DFT code (PAW, 480 eV, dipole correction) relaxed up to 6 Å on each side of the interface, and the same atoms of each slab alone, for up to three pairs of endings. The values are those of the pair with the highest work of separation less the cost of its two cuts, which is the potential's less what the bare slabs gain in DFT. Band edges are those of the unstrained bulk crystals in HSE06, plus any spin–orbit shift from r²SCAN in VASP, lined up by the atoms' potentials in each slab's middle, and followed to the interface along any field there.", "check_against_measurements": {"summary": "The valence offsets were compared with published measurements on 103 pairs, whatever face was measured, and the conduction offsets on 40, many of them derived from measured gaps. They were 0.91 and 0.93 eV off (root mean square). Half of the valence offsets were within 0.38 eV, but 19 missed by over 1 eV, and the worst by 3.9 eV. Sorted afterwards, those with a face that is said to be made neutral by a partly filled plane, or with a warning of a field, did no better than predicting no change, and those with a gap of over 6 eV were about 1.2 eV off. The work and the dipole are unchecked. About a fifth of the library was added after this comparison: most of its magnets, ordered alloys and semimetals, every crystal of over 24 atoms, and those with Pr, Nd or a noble gas.", "properties": {"valence offset": {"bar": "missed, with a mean error in a change of 0.92 eV, against a bar of 0.35 and 1.76 for predicting no change", "least_change_taken_as_resolved": "0.95 eV"}, "conduction offset": {"bar": "missed, with a mean error in a change of 0.70 eV, against a bar of 0.35 and 1.42 for predicting no change", "least_change_taken_as_resolved": "0.95 eV"}}}, "known_limit": "Where our DFT code holds a lanthanide's 4f shell in the core, it uses pslibrary's PAW files with an added f projector. That projector was set by agreement with VASP, so a repeat in VASP isn't wholly independent.", "warnings": ["The 4f electrons of Lu are held in the core, as for a trivalent atom, by pslibrary's PAW files with an added f projector that was set by agreement with VASP.", "Nothing tests how far the two crystals would react in time, or whether this interface could be grown. Other faces, endings or oxygen contents can give very different values."], "caution": "Some of these results are doubtful; see the notes after them.", "substrate": {"formula": "CdS", "space_group": "P6_3mc", "lattice_lengths_A": [4.149, 4.149, 6.761], "face": "(11-20)", "cells_in_the_ending": 1, "outer_planes_before_relaxing": "Cd₂S₂, Cd₂S₂ at 2.1 Å", "on_the_relaxed_bare_face": "each element's outermost atom lies at a depth of 0.0 Å for S and 0.6 Å for Cd", "hse06_gap_eV": 2.19, "r2scan_rvv10_gap_without_spin_orbit_coupling_eV": 1.59, "spin_orbit_coupling_included": true, "bare_ionisation_energy_eV": 6.67, "bare_electron_affinity_eV": 4.48}, "film": {"formula": "NaLuS2", "space_group": "R-3m", "lattice_lengths_A": [3.865, 3.865, 19.616], "face": "(10-11)", "cells_in_the_ending": 2, "outer_planes_before_relaxing": "Na, S₂ at 0.8 Å, Lu₂ at 1.6 Å, S₂ at 2.5 Å", "on_the_relaxed_bare_face": "each element's outermost atom lies at a depth of 0.0 Å for Na, 0.6 Å for S and 1.7 Å for Lu", "note": "The lattice lengths are the unstrained crystal's, and the bare levels the strained film's.", "hse06_gap_eV": 3.25, "r2scan_rvv10_gap_without_spin_orbit_coupling_eV": 2.73, "spin_orbit_coupling_included": true, "bare_ionisation_energy_eV": 5.56, "bare_electron_affinity_eV": 2.31}, "fit": "6 cells of NaLuS₂(10-11) on 3 of CdS(11-20), with [01-1-1] along [0001], in 145.8 Å² and 252 atoms; the film is strained by −1.6% and −3.7% in the plane and +1.2% along its normal", "values": {"valence_offset_eV": -0.13, "conduction_offset_eV": 0.92, "work_of_separation_J_per_m2": 0.54, "shortest_distance_across_A": 2.56, "interface_dipole_eV": -1.25, "alignment": "between types I and II, as the two valence edges are nearly level"}, "standard_errors": {}, "definitions": {"valence_offset_eV": "The film's valence edge less the substrate's.", "conduction_offset_eV": "The film's conduction edge less the substrate's.", "work_of_separation_J_per_m2": "The energy to part the interface into two relaxed slabs, with the film still strained.", "shortest_distance_across_A": "The shortest distance between an atom of the substrate and one of the film.", "interface_dipole_eV": "How far joining raises the film's levels against the substrate's, from where a common vacuum level puts them."}, "search": ["the learned potential PET-MAD, with D3's dispersion, relaxed 32 placings, and has a work of separation of 0.58 J/m² for this one", "CdS ends, before relaxing and in one cell of its face, in Cd₂S₂, Cd₂S₂ at 2.1 Å", "NaLuS₂(10-11) is made neutral by a partly filled outer plane, and ends, before relaxing and in 2 cells of its face, in Na, S₂ at 0.8 Å, Lu₂ at 1.6 Å, S₂ at 2.5 Å"], "other_endings": [], "bonding": "shortest distance across 2.56 Å (S–Cd, the film's atom first); contacts within 1.17 times their covalent radii and 0.7 Å of both atoms' shortest: S–Cd 4.1 per nm² at 2.56–2.71 Å, Na–S 2.7 per nm² at 2.74–2.94 Å, Lu–S 2.7 per nm² at 2.77–3.04 Å, Na–Cd 2.1 per nm² at 3.20–3.48 Å", "structure": {"cell_A": [[6.761, 0.0, 0.0], [0.0, 21.56, 0.0], [0.0, 0.0, 51.2]], "symbols": "Cd Cd S S Cd Cd S S Cd Cd S S Cd Cd S S Cd Cd S S Cd Cd S S Cd Cd S S Cd Cd S S Cd Cd S S Cd Cd S S Cd Cd S S Cd Cd S S Cd Cd S S Cd Cd S S Cd Cd S S Cd Cd S S Cd Cd S S Cd Cd S S Cd Cd S S Cd Cd S S Cd Cd S S Cd Cd S S Cd Cd S S Cd Cd S S Cd Cd S S Cd Cd S S Cd Cd S S Na S S Lu Lu S S Na Na S S Lu Lu S S Na Na S S Lu Lu S S Na Na S S Lu Lu S S Na Na S S Lu Lu S S Na Na S S Lu Lu S S Na Na S S Lu Lu S S Na Na S S Lu Lu S S Na Na S S Lu Lu S S Na Na S S Lu Lu S S Na Na S S Lu Lu S S Na Na S S Lu Lu S S Na Na S S Lu Lu S S Na Na S S Lu Lu S S Na Na S S Lu Lu S S Na Na S S Lu Lu S S Na Na S S Lu Lu S S Na Na S S Lu Lu S S Na", "substrate_atoms": 108, "positions_from_the_learned_potential_A": [[6.43, 4.38, 7.35], [3.05, 2.8, 7.35], [4.12, 4.92, 6.73], [0.74, 2.27, 6.73], [6.75, 1.17, 8.85], [3.37, 6.02, 8.85], [4.19, 1.24, 8.95], [0.81, 5.95, 8.95], [6.74, 4.77, 11.04], [3.36, 2.42, 11.04], [4.19, 4.81, 10.97], [0.81, 2.37, 10.97], [0.0, 1.2, 13.07], [3.38, 5.99, 13.07], [4.22, 1.2, 13.07], [0.84, 5.99, 13.07], [0.0, 4.79, 15.14], [3.38, 2.4, 15.14], [4.22, 4.79, 15.14], [0.84, 2.4, 15.14], [0.0, 1.2, 17.22], [3.38, 5.99, 17.22], [4.22, 1.2, 17.22], [0.84, 5.99, 17.22], [6.72, 4.86, 19.32], [3.32, 2.46, 19.18], [4.17, 4.84, 19.32], [0.8, 2.46, 19.25], [0.08, 1.2, 21.33], [3.21, 6.07, 21.31], [4.3, 1.15, 21.09], [0.67, 5.87, 21.55], [6.48, 4.28, 23.41], [3.51, 2.63, 22.94], [3.92, 5.05, 23.46], [1.11, 2.23, 23.36], [6.43, 11.57, 7.35], [3.05, 9.99, 7.35], [4.12, 12.1, 6.73], [0.74, 9.46, 6.73], [6.75, 8.35, 8.85], [3.37, 13.21, 8.85], [4.19, 8.43, 8.95], [0.81, 13.13, 8.95], [6.74, 11.95, 11.04], [3.36, 9.6, 11.04], [4.19, 12.0, 10.97], [0.81, 9.56, 10.97], [0.0, 8.38, 13.07], [3.38, 13.18, 13.07], [4.22, 8.38, 13.07], [0.84, 13.18, 13.07], [0.0, 11.98, 15.14], [3.38, 9.58, 15.14], [4.22, 11.98, 15.14], [0.84, 9.58, 15.14], [0.0, 8.38, 17.22], [3.38, 13.18, 17.22], [4.22, 8.38, 17.22], [0.84, 13.18, 17.22], [0.16, 11.95, 19.33], [3.49, 9.62, 19.28], [4.38, 11.97, 19.18], [0.94, 9.54, 19.31], [0.14, 8.35, 21.38], [3.77, 13.2, 21.27], [4.36, 8.34, 21.26], [1.21, 13.25, 21.23], [0.82, 11.7, 23.19], [3.93, 9.77, 23.28], [5.11, 11.96, 23.02], [1.3, 9.25, 23.52], [6.43, 18.76, 7.35], [3.05, 17.18, 7.35], [4.12, 19.29, 6.73], [0.74, 16.64, 6.73], [6.75, 15.54, 8.85], [3.37, 20.39, 8.85], [4.19, 15.61, 8.95], [0.81, 20.32, 8.95], [6.74, 19.14, 11.04], [3.36, 16.79, 11.04], [4.19, 19.19, 10.97], [0.81, 16.75, 10.97], [0.0, 15.57, 13.07], [3.38, 20.36, 13.07], [4.22, 15.57, 13.07], [0.84, 20.36, 13.07], [0.0, 19.16, 15.14], [3.38, 16.77, 15.14], [4.22, 19.16, 15.14], [0.84, 16.77, 15.14], [0.0, 15.57, 17.22], [3.38, 20.36, 17.22], [4.22, 15.57, 17.22], [0.84, 20.36, 17.22], [6.73, 19.12, 19.23], [3.36, 16.69, 19.34], [4.18, 19.11, 19.31], [0.8, 16.73, 19.33], [6.67, 15.45, 21.33], [3.41, 20.35, 21.39], [4.09, 15.71, 21.59], [0.83, 20.33, 21.3], [6.4, 19.15, 23.12], [2.8, 17.05, 23.52], [3.93, 19.33, 23.68], [0.22, 16.74, 23.45], [3.7, 6.15, 44.47], [4.82, 8.47, 43.93], [6.01, 4.93, 43.99], [1.02, 3.47, 42.87], [6.71, 7.13, 42.85], [2.2, 5.8, 42.18], [1.04, 9.42, 42.14], [3.41, 8.14, 41.42], [4.57, 4.51, 41.42], [4.66, 10.43, 40.46], [5.8, 6.82, 40.46], [1.23, 5.53, 39.64], [0.1, 9.13, 39.65], [2.22, 7.81, 38.77], [3.35, 4.21, 38.77], [3.45, 10.12, 37.98], [4.58, 6.52, 37.98], [0.18, 5.24, 37.19], [5.81, 8.83, 37.19], [1.18, 7.5, 36.31], [2.31, 3.9, 36.31], [2.19, 9.76, 35.43], [3.31, 6.16, 35.43], [5.67, 4.88, 34.64], [4.54, 8.47, 34.64], [0.14, 7.19, 33.85], [1.27, 3.59, 33.85], [1.15, 9.45, 32.97], [2.27, 5.85, 32.97], [4.4, 4.52, 32.09], [3.28, 8.11, 32.09], [5.63, 6.83, 31.3], [4.51, 10.42, 31.3], [0.1, 9.13, 30.51], [1.23, 5.54, 30.51], [3.37, 4.23, 29.63], [2.26, 7.82, 29.58], [4.4, 6.5, 28.74], [3.22, 10.1, 28.68], [5.63, 8.81, 27.92], [0.09, 5.22, 28.16], [2.41, 3.93, 27.12], [1.32, 7.43, 27.08], [3.59, 6.11, 26.19], [2.13, 9.75, 26.21], [4.37, 8.5, 25.46], [5.87, 4.76, 25.87], [6.63, 7.22, 24.68], [5.95, 20.52, 44.47], [0.31, 1.29, 43.93], [1.51, 19.3, 43.99], [3.28, 17.85, 42.87], [2.2, 21.5, 42.85], [4.46, 20.17, 42.18], [3.29, 2.23, 42.14], [5.66, 0.95, 41.42], [0.06, 18.88, 41.42], [0.16, 3.24, 40.46], [1.29, 21.2, 40.46], [3.49, 19.91, 39.64], [2.36, 1.94, 39.65], [4.48, 0.62, 38.77], [5.6, 18.59, 38.77], [5.71, 2.93, 37.98], [0.07, 20.9, 37.98], [2.43, 19.61, 37.19], [1.31, 1.64, 37.19], [3.44, 0.31, 36.31], [4.56, 18.28, 36.31], [4.44, 2.57, 35.43], [5.57, 20.54, 35.43], [1.16, 19.25, 34.64], [0.04, 1.28, 34.64], [2.4, 21.56, 33.85], [3.52, 17.97, 33.85], [3.4, 2.26, 32.97], [4.53, 20.23, 32.97], [6.66, 18.89, 32.09], [5.53, 0.93, 32.09], [1.13, 21.2, 31.3], [6.76, 3.23, 31.3], [2.36, 1.95, 30.51], [3.48, 19.91, 30.51], [5.62, 18.62, 29.57], [4.47, 0.6, 29.65], [6.53, 20.91, 28.6], [5.54, 2.87, 28.85], [1.09, 1.68, 28.01], [2.18, 19.57, 27.94], [4.62, 18.21, 27.13], [3.31, 0.35, 27.31], [5.25, 20.51, 26.16], [4.5, 2.62, 26.47], [5.06, 1.06, 24.56], [0.78, 19.53, 25.46], [2.28, 0.03, 24.58], [1.44, 13.33, 44.47], [2.56, 15.66, 43.93], [3.76, 12.12, 43.99], [5.53, 10.66, 42.87], [4.46, 14.31, 42.85], [6.71, 12.99, 42.18], [5.54, 16.61, 42.14], [1.16, 15.33, 41.42], [2.32, 11.7, 41.42], [2.41, 17.62, 40.46], [3.55, 14.01, 40.46], [5.74, 12.72, 39.64], [4.61, 16.32, 39.65], [6.73, 14.99, 38.77], [1.1, 11.4, 38.77], [1.2, 17.3, 37.98], [2.33, 13.71, 37.98], [4.69, 12.42, 37.19], [3.56, 16.02, 37.19], [5.69, 14.68, 36.31], [0.06, 11.09, 36.31], [6.69, 16.94, 35.43], [1.06, 13.35, 35.43], [3.42, 12.06, 34.64], [2.29, 15.66, 34.64], [4.65, 14.37, 33.85], [5.78, 10.78, 33.85], [5.65, 16.63, 32.97], [0.02, 13.04, 32.97], [2.15, 11.71, 32.09], [1.02, 15.3, 32.09], [3.38, 14.01, 31.3], [2.25, 17.61, 31.3], [4.61, 16.32, 30.51], [5.74, 12.73, 30.51], [1.09, 11.38, 29.62], [6.72, 15.02, 29.64], [2.16, 13.69, 28.85], [0.99, 17.28, 28.75], [3.41, 16.01, 28.06], [4.49, 12.38, 27.85], [0.06, 11.14, 27.19], [5.75, 14.76, 27.04], [1.16, 13.46, 26.52], [0.14, 17.05, 26.19], [2.35, 15.63, 25.67], [2.67, 12.06, 25.09], [4.41, 14.15, 24.53]], "relaxed_positions_A": [[6.43, 4.38, 7.35], [3.05, 2.8, 7.35], [4.12, 4.92, 6.73], [0.74, 2.27, 6.73], [6.75, 1.17, 8.85], [3.37, 6.02, 8.85], [4.19, 1.24, 8.95], [0.81, 5.95, 8.95], [6.74, 4.77, 11.04], [3.36, 2.42, 11.04], [4.19, 4.81, 10.97], [0.81, 2.37, 10.97], [0.0, 1.2, 13.07], [3.38, 5.99, 13.07], [4.22, 1.2, 13.07], [0.84, 5.99, 13.07], [0.0, 4.79, 15.14], [3.38, 2.4, 15.14], [4.22, 4.79, 15.14], [0.84, 2.4, 15.14], [0.0, 1.2, 17.22], [3.38, 5.99, 17.22], [4.22, 1.2, 17.22], [0.84, 5.99, 17.22], [6.71, 4.85, 19.32], [3.32, 2.47, 19.18], [4.16, 4.84, 19.31], [0.81, 2.46, 19.24], [0.08, 1.2, 21.33], [3.19, 6.07, 21.32], [4.31, 1.15, 21.09], [0.66, 5.87, 21.56], [6.46, 4.28, 23.42], [3.53, 2.63, 22.97], [3.91, 5.06, 23.46], [1.12, 2.23, 23.36], [6.43, 11.57, 7.35], [3.05, 9.99, 7.35], [4.12, 12.1, 6.73], [0.74, 9.46, 6.73], [6.75, 8.35, 8.85], [3.37, 13.21, 8.85], [4.19, 8.43, 8.95], [0.81, 13.13, 8.95], [6.74, 11.95, 11.04], [3.36, 9.6, 11.04], [4.19, 12.0, 10.97], [0.81, 9.56, 10.97], [0.0, 8.38, 13.07], [3.38, 13.18, 13.07], [4.22, 8.38, 13.07], [0.84, 13.18, 13.07], [0.0, 11.98, 15.14], [3.38, 9.58, 15.14], [4.22, 11.98, 15.14], [0.84, 9.58, 15.14], [0.0, 8.38, 17.22], [3.38, 13.18, 17.22], [4.22, 8.38, 17.22], [0.84, 13.18, 17.22], [0.16, 11.94, 19.33], [3.48, 9.63, 19.29], [4.38, 11.98, 19.17], [0.94, 9.53, 19.31], [0.13, 8.35, 21.38], [3.74, 13.22, 21.26], [4.35, 8.34, 21.25], [1.19, 13.24, 21.23], [0.8, 11.71, 23.22], [3.9, 9.76, 23.29], [5.1, 11.95, 22.98], [1.29, 9.25, 23.53], [6.43, 18.76, 7.35], [3.05, 17.18, 7.35], [4.12, 19.29, 6.73], [0.74, 16.64, 6.73], [6.75, 15.54, 8.85], [3.37, 20.39, 8.85], [4.19, 15.61, 8.95], [0.81, 20.32, 8.95], [6.74, 19.14, 11.04], [3.36, 16.79, 11.04], [4.19, 19.19, 10.97], [0.81, 16.75, 10.97], [0.0, 15.57, 13.07], [3.38, 20.36, 13.07], [4.22, 15.57, 13.07], [0.84, 20.36, 13.07], [0.0, 19.16, 15.14], [3.38, 16.77, 15.14], [4.22, 19.16, 15.14], [0.84, 16.77, 15.14], [0.0, 15.57, 17.22], [3.38, 20.36, 17.22], [4.22, 15.57, 17.22], [0.84, 20.36, 17.22], [6.72, 19.12, 19.24], [3.36, 16.7, 19.34], [4.18, 19.12, 19.31], [0.8, 16.73, 19.32], [6.66, 15.45, 21.33], [3.41, 20.35, 21.4], [4.09, 15.72, 21.59], [0.84, 20.33, 21.3], [6.41, 19.15, 23.14], [2.8, 17.06, 23.56], [3.94, 19.34, 23.69], [0.23, 16.73, 23.45], [3.71, 6.15, 44.49], [4.83, 8.47, 43.94], [6.03, 4.93, 44.0], [1.04, 3.47, 42.89], [6.72, 7.13, 42.86], [2.22, 5.8, 42.19], [1.05, 9.42, 42.15], [3.43, 8.14, 41.43], [4.59, 4.51, 41.43], [4.68, 10.43, 40.47], [5.81, 6.82, 40.47], [1.25, 5.53, 39.65], [0.12, 9.13, 39.67], [2.24, 7.81, 38.78], [3.37, 4.22, 38.78], [3.47, 10.12, 37.99], [4.6, 6.52, 37.99], [0.19, 5.24, 37.2], [5.83, 8.83, 37.2], [1.2, 7.5, 36.32], [2.33, 3.9, 36.32], [2.2, 9.76, 35.44], [3.33, 6.16, 35.44], [5.68, 4.88, 34.65], [4.56, 8.47, 34.65], [0.16, 7.19, 33.86], [1.28, 3.59, 33.86], [1.16, 9.45, 32.98], [2.29, 5.85, 32.98], [4.42, 4.52, 32.1], [3.29, 8.11, 32.1], [5.65, 6.83, 31.31], [4.52, 10.42, 31.31], [0.12, 9.13, 30.52], [1.25, 5.54, 30.52], [3.38, 4.23, 29.65], [2.27, 7.82, 29.59], [4.39, 6.49, 28.74], [3.21, 10.1, 28.69], [5.63, 8.81, 27.93], [0.1, 5.22, 28.17], [2.42, 3.94, 27.14], [1.33, 7.43, 27.09], [3.58, 6.11, 26.2], [2.13, 9.75, 26.23], [4.36, 8.5, 25.47], [5.87, 4.75, 25.87], [6.63, 7.21, 24.69], [5.97, 20.52, 44.49], [0.33, 1.29, 43.94], [1.52, 19.3, 44.0], [3.29, 17.85, 42.89], [2.22, 21.5, 42.86], [4.47, 20.17, 42.19], [3.3, 2.23, 42.15], [5.68, 0.96, 41.43], [0.08, 18.88, 41.43], [0.17, 3.24, 40.47], [1.31, 21.2, 40.47], [3.5, 19.91, 39.65], [2.37, 1.94, 39.67], [4.49, 0.62, 38.78], [5.62, 18.59, 38.78], [5.72, 2.93, 37.99], [0.09, 20.9, 37.99], [2.45, 19.61, 37.2], [1.32, 1.64, 37.2], [3.45, 0.31, 36.32], [4.58, 18.28, 36.32], [4.46, 2.57, 35.44], [5.58, 20.54, 35.44], [1.18, 19.25, 34.65], [0.05, 1.29, 34.65], [2.41, 21.56, 33.86], [3.54, 17.97, 33.86], [3.41, 2.26, 32.98], [4.54, 20.23, 32.98], [6.67, 18.89, 32.1], [5.54, 0.93, 32.1], [1.14, 21.2, 31.31], [6.77, 3.23, 31.31], [2.37, 1.95, 30.52], [3.5, 19.91, 30.52], [5.62, 18.62, 29.58], [4.48, 0.6, 29.67], [6.52, 20.9, 28.61], [5.54, 2.87, 28.87], [1.1, 1.67, 28.04], [2.19, 19.57, 27.96], [4.63, 18.21, 27.14], [3.32, 0.35, 27.33], [5.25, 20.51, 26.17], [4.51, 2.62, 26.5], [5.05, 1.06, 24.57], [0.77, 19.53, 25.47], [2.27, 0.04, 24.59], [1.46, 13.33, 44.49], [2.58, 15.66, 43.94], [3.78, 12.12, 44.0], [5.55, 10.66, 42.89], [4.47, 14.31, 42.86], [6.72, 12.99, 42.19], [5.56, 16.61, 42.15], [1.17, 15.33, 41.43], [2.33, 11.7, 41.43], [2.42, 17.62, 40.47], [3.56, 14.01, 40.47], [5.76, 12.72, 39.65], [4.63, 16.32, 39.67], [6.75, 15.0, 38.78], [1.11, 11.4, 38.78], [1.22, 17.3, 37.99], [2.34, 13.71, 37.99], [4.7, 12.42, 37.2], [3.57, 16.02, 37.2], [5.71, 14.68, 36.32], [0.07, 11.09, 36.32], [6.71, 16.94, 35.44], [1.08, 13.35, 35.44], [3.43, 12.07, 34.65], [2.3, 15.66, 34.65], [4.66, 14.37, 33.86], [5.79, 10.78, 33.86], [5.67, 16.63, 32.98], [0.03, 13.04, 32.98], [2.16, 11.71, 32.1], [1.04, 15.3, 32.1], [3.39, 14.01, 31.31], [2.27, 17.61, 31.31], [4.63, 16.32, 30.52], [5.75, 12.73, 30.52], [1.1, 11.38, 29.64], [6.74, 15.02, 29.66], [2.16, 13.69, 28.87], [0.99, 17.28, 28.75], [3.42, 16.01, 28.07], [4.5, 12.39, 27.88], [0.08, 11.14, 27.21], [5.77, 14.76, 27.06], [1.17, 13.46, 26.54], [0.15, 17.06, 26.2], [2.35, 15.62, 25.68], [2.66, 12.06, 25.09], [4.42, 14.15, 24.54]], "largest_force_eV_per_A": 0.042}, "notes_on_the_results": {"warnings": ["NaLuS₂'s bare levels, and so the dipole, are those of its partly filled plane, and may be far from a real surface's. So may the line-up, where the crystals hardly bond.", "The joined cell has rearranged, moving an atom of S in NaLuS₂ by 1.8 Å, and another search could end elsewhere."]}, "run_times": ["structure search with the learned potential PET-MAD and D3 (252 atoms): 439 s on 16 vCPUs (Intel Xeon).", "r²SCAN+rVV10 potentials and edges of a bulk crystal in our DFT code (4 atoms): 5 s on 16 vCPUs (Intel Xeon).", "HSE06 band edges of a bulk crystal in our DFT code (4 atoms): 23 s on 16 vCPUs (Intel Xeon).", "r²SCAN+rVV10 potentials and edges of a bulk crystal in our DFT code (4 atoms): 4 s on 16 vCPUs (AMD EPYC).", "HSE06 band edges of a bulk crystal in our DFT code (4 atoms): 17 s on 16 vCPUs (AMD EPYC).", "r²SCAN+rVV10 relaxation of a slab in our DFT code (252 atoms): 1,485 s on 60 vCPUs (AMD EPYC).", "r²SCAN+rVV10 single point of a slab in our DFT code (252 atoms): 1,243 s on 60 vCPUs (Intel Xeon).", "r²SCAN+rVV10 relaxation of a slab in our DFT code (108 atoms): 129 s on 16 vCPUs (AMD EPYC).", "r²SCAN+rVV10 single point of a slab in our DFT code (108 atoms): 190 s on 16 vCPUs (Intel Xeon).", "r²SCAN+rVV10 relaxation of a slab in our DFT code (144 atoms): 856 s on 16 vCPUs (AMD EPYC).", "r²SCAN+rVV10 single point of a slab in our DFT code (144 atoms): 810 s on 16 vCPUs (Intel Xeon)."]}